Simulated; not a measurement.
{"material": "P4/nmm SrHBr(001) on Cmcm InI(010)", "family": "junctions of semiconductors and insulators", "design": {"substrate": "InI", "film": "SrHBr", "fit": 1}, "method": "One abrupt interface between two stoichiometric slabs in vacuum, at 0 K, with the film strained to the substrate. Indices are on the axes of each space group's standard setting. Each crystal was relaxed beforehand in r²SCAN+rVV10 in VASP. The learned potential PET-MAD ranked its faces and endings, and with D3 chose the arrangement, and but for magnetic metals and some other magnets set the film's thinning and inner displacements and each slab's far face, which DFT holds as they are. r²SCAN+rVV10 in our DFT code (PAW, 480 eV, dipole correction) relaxed up to 6 Å on each side of the interface, and the same atoms of each slab alone, for up to three pairs of endings. The values are those of the pair with the highest work of separation less the cost of its two cuts, which is the potential's less what the bare slabs gain in DFT. Band edges are those of the unstrained bulk crystals in HSE06, plus any spin–orbit shift from r²SCAN in VASP, lined up by the atoms' potentials in each slab's middle, and followed to the interface along any field there.", "check_against_measurements": {"summary": "The valence offsets were compared with published measurements on 103 pairs, whatever face was measured, and the conduction offsets on 40, many of them derived from measured gaps. They were 0.91 and 0.93 eV off (root mean square). Half of the valence offsets were within 0.38 eV, but 19 missed by over 1 eV, and the worst by 3.9 eV. Sorted afterwards, those with a face that is said to be made neutral by a partly filled plane, or with a warning of a field, did no better than predicting no change, and those with a gap of over 6 eV were about 1.2 eV off. The work and the dipole are unchecked. About a fifth of the library was added after this comparison: most of its magnets, ordered alloys and semimetals, every crystal of over 24 atoms, and those with Pr, Nd or a noble gas.", "properties": {"valence offset": {"bar": "missed, with a mean error in a change of 0.92 eV, against a bar of 0.35 and 1.76 for predicting no change", "least_change_taken_as_resolved": "0.95 eV"}, "conduction offset": {"bar": "missed, with a mean error in a change of 0.70 eV, against a bar of 0.35 and 1.42 for predicting no change", "least_change_taken_as_resolved": "0.95 eV"}}}, "known_limit": "Our DFT code often warns that a k-mesh, which is shifted off Γ, lacks the crystal's symmetry. For 107 bulk crystals with that warning, the HSE06 gaps were within 0.1 eV of VASP's. Its effect on the slabs is untested.", "warnings": ["Nothing tests how far the two crystals would react in time, or whether this interface could be grown. Other faces, endings or oxygen contents can give very different values."], "substrate": {"formula": "InI", "space_group": "Cmcm", "lattice_lengths_A": [4.852, 12.628, 4.711], "face": "(010)", "cells_in_the_ending": 1, "outer_planes_before_relaxing": "In, I at 0.6 Å", "on_the_relaxed_bare_face": "each element's outermost atom lies at a depth of 0.0 Å for In and 0.6 Å for I", "hse06_gap_eV": 1.42, "r2scan_rvv10_gap_without_spin_orbit_coupling_eV": 1.26, "spin_orbit_coupling_included": true, "bare_ionisation_energy_eV": 4.66, "bare_electron_affinity_eV": 3.25}, "film": {"formula": "SrHBr", "space_group": "P4/nmm", "lattice_lengths_A": [4.213, 4.213, 7.243], "face": "(001)", "cells_in_the_ending": 1, "outer_planes_before_relaxing": "Br, Sr at 1.2 Å, H₂ at 2.5 Å", "on_the_relaxed_bare_face": "each element's outermost atom lies at a depth of 0.0 Å for Br, 1.2 Å for Sr and 2.5 Å for H", "note": "The lattice lengths are the unstrained crystal's, and the bare levels the strained film's.", "hse06_gap_eV": 4.78, "r2scan_rvv10_gap_without_spin_orbit_coupling_eV": 4.16, "spin_orbit_coupling_included": true, "bare_ionisation_energy_eV": 6.96, "bare_electron_affinity_eV": 2.18}, "fit": "5 cells of SrHBr(001) on 4 of InI(010), with [2-10] along [001], in 91.4 Å² and 154 atoms; the film is strained by +3.0% and +0.0% in the plane and −1.7% along its normal", "values": {"valence_offset_eV": -2.21, "conduction_offset_eV": 1.15, "work_of_separation_J_per_m2": 0.2, "shortest_distance_across_A": 3.47, "interface_dipole_eV": 0.08, "alignment": "straddling (type I), with the lower conduction edge in InI and the higher valence edge in InI"}, "standard_errors": {}, "definitions": {"valence_offset_eV": "The film's valence edge less the substrate's.", "conduction_offset_eV": "The film's conduction edge less the substrate's.", "work_of_separation_J_per_m2": "The energy to part the interface into two relaxed slabs, with the film still strained.", "shortest_distance_across_A": "The shortest distance between an atom of the substrate and one of the film.", "interface_dipole_eV": "How far joining raises the film's levels against the substrate's, from where a common vacuum level puts them."}, "search": ["the learned potential PET-MAD, with D3's dispersion, relaxed 32 placings, and has a work of separation of 0.15 J/m² for this one", "InI ends, before relaxing and in one cell of its face, in In, I at 0.6 Å", "SrHBr ends, before relaxing and in one cell of its face, in Br, Sr at 1.2 Å, H₂ at 2.5 Å"], "other_endings": [], "bonding": "shortest distance across 3.47 Å (Br–In, the film's atom first); contacts within 1.17 times their covalent radii and 0.7 Å of both atoms' shortest: none", "structure": {"cell_A": [[9.422, 0.0, 0.0], [0.0, 9.704, 0.0], [0.0, 0.0, 60.48]], "symbols": "In I I In In I I In In I I In In I I In In I I In In I I In In I I In In I I In In I I In In I I In In I I In In I I In In I I In In I I In In I I In In I I In Br Sr H H Sr Br Br Sr H H Sr Br Br Sr H H Sr Br Br Sr H H Sr Br Br Sr H H Sr Br Br Sr H H Sr Br Br Sr H H Sr Br Br Sr H H Sr Br Br Sr H H Sr Br Br Sr H H Sr Br Br Sr H H Sr Br Br Sr H H Sr Br Br Sr H H Sr Br Br Sr H H Sr Br Br Sr H H Sr Br", "substrate_atoms": 64, "positions_from_the_learned_potential_A": [[1.19, 4.85, 7.65], [3.54, 2.43, 8.22], [1.18, 0.0, 10.85], [3.53, 2.42, 11.43], [1.18, 2.43, 13.95], [3.53, 4.85, 14.54], [1.18, 2.43, 17.16], [3.53, 0.0, 17.74], [1.18, 4.85, 20.26], [3.53, 2.43, 20.85], [1.18, 0.0, 23.47], [3.53, 2.43, 24.06], [1.16, 2.43, 26.6], [3.53, 4.85, 27.13], [1.14, 2.42, 29.82], [3.52, 9.69, 30.14], [1.19, 9.7, 7.65], [3.54, 7.28, 8.22], [1.18, 4.85, 10.85], [3.53, 7.27, 11.43], [1.18, 7.28, 13.95], [3.53, 9.7, 14.54], [1.18, 7.28, 17.16], [3.53, 4.85, 17.74], [1.18, 9.7, 20.26], [3.53, 7.28, 20.85], [1.18, 4.85, 23.47], [3.53, 7.28, 24.06], [1.17, 7.26, 26.61], [3.52, 9.7, 26.98], [1.16, 7.25, 29.86], [3.5, 4.82, 30.31], [5.9, 4.85, 7.65], [8.25, 2.43, 8.22], [5.89, 0.0, 10.85], [8.24, 2.42, 11.43], [5.89, 2.43, 13.95], [8.24, 4.85, 14.54], [5.89, 2.43, 17.16], [8.24, 0.0, 17.74], [5.89, 4.85, 20.26], [8.24, 2.43, 20.85], [5.89, 0.0, 23.47], [8.24, 2.43, 24.06], [5.9, 2.44, 26.58], [8.23, 4.85, 27.26], [5.87, 2.44, 29.78], [8.22, 9.69, 30.32], [5.9, 9.7, 7.65], [8.25, 7.28, 8.22], [5.89, 4.85, 10.85], [8.24, 7.27, 11.43], [5.89, 7.28, 13.95], [8.24, 9.7, 14.54], [5.89, 7.28, 17.16], [8.24, 4.85, 17.74], [5.89, 9.7, 20.26], [8.24, 7.28, 20.85], [5.89, 4.85, 23.47], [8.24, 7.28, 24.06], [5.9, 7.27, 26.61], [8.24, 9.7, 27.14], [5.89, 7.28, 29.84], [8.2, 4.83, 30.44], [8.02, 4.83, 52.83], [1.42, 3.87, 51.59], [0.48, 5.81, 50.28], [8.96, 2.89, 50.28], [8.01, 4.83, 48.96], [1.42, 3.86, 47.82], [8.02, 4.83, 45.64], [1.42, 3.86, 44.51], [0.48, 5.8, 43.17], [8.96, 2.89, 43.17], [8.02, 4.83, 41.83], [1.42, 3.86, 40.69], [8.02, 4.83, 38.52], [1.42, 3.87, 37.37], [0.48, 5.81, 36.06], [8.96, 2.9, 36.06], [8.02, 4.84, 34.75], [1.44, 3.88, 33.55], [0.48, 0.95, 52.83], [3.31, 9.69, 51.59], [2.36, 1.92, 50.28], [1.42, 8.72, 50.28], [0.48, 0.95, 48.96], [3.3, 9.68, 47.82], [0.48, 0.95, 45.64], [3.3, 9.69, 44.51], [2.36, 1.92, 43.17], [1.42, 8.71, 43.17], [0.48, 0.95, 41.83], [3.3, 9.68, 40.69], [0.48, 0.95, 38.52], [3.3, 9.69, 37.37], [2.36, 1.93, 36.06], [1.41, 8.72, 36.06], [0.47, 0.97, 34.75], [3.3, 9.69, 33.6], [4.25, 2.89, 52.83], [7.08, 1.93, 51.59], [6.13, 3.86, 50.28], [5.19, 0.95, 50.28], [4.24, 2.89, 48.96], [7.07, 1.92, 47.82], [4.25, 2.89, 45.64], [7.07, 1.92, 44.51], [6.13, 3.86, 43.17], [5.19, 0.95, 43.17], [4.25, 2.89, 41.83], [7.07, 1.92, 40.69], [4.25, 2.89, 38.52], [7.08, 1.93, 37.38], [6.13, 3.87, 36.06], [5.19, 0.96, 36.06], [4.26, 2.91, 34.77], [7.08, 1.92, 33.56], [6.13, 8.72, 52.83], [8.96, 7.75, 51.59], [8.01, 9.69, 50.28], [7.07, 6.77, 50.28], [6.13, 8.72, 48.96], [8.96, 7.74, 47.82], [6.13, 8.72, 45.64], [8.96, 7.74, 44.51], [8.01, 9.69, 43.17], [7.07, 6.77, 43.17], [6.13, 8.71, 41.83], [8.96, 7.74, 40.69], [6.13, 8.72, 38.52], [8.96, 7.75, 37.38], [8.01, 9.69, 36.06], [7.07, 6.78, 36.06], [6.14, 8.71, 34.76], [8.94, 7.75, 33.55], [2.36, 6.78, 52.83], [5.19, 5.81, 51.59], [4.24, 7.75, 50.28], [3.3, 4.83, 50.28], [2.36, 6.77, 48.96], [5.19, 5.8, 47.82], [2.36, 6.77, 45.64], [5.19, 5.8, 44.51], [4.24, 7.74, 43.17], [3.31, 4.83, 43.17], [2.36, 6.77, 41.83], [5.19, 5.8, 40.69], [2.36, 6.77, 38.52], [5.19, 5.81, 37.38], [4.25, 7.74, 36.05], [3.3, 4.84, 36.06], [2.35, 6.78, 34.75], [5.19, 5.79, 33.57]], "relaxed_positions_A": [[1.19, 4.85, 7.65], [3.54, 2.43, 8.22], [1.18, 0.0, 10.85], [3.53, 2.42, 11.43], [1.18, 2.43, 13.95], [3.53, 4.85, 14.54], [1.18, 2.43, 17.16], [3.53, 0.0, 17.74], [1.18, 4.85, 20.26], [3.53, 2.43, 20.85], [1.18, 0.0, 23.47], [3.53, 2.43, 24.06], [1.16, 2.43, 26.6], [3.53, 4.85, 27.13], [1.14, 2.42, 29.82], [3.52, 9.69, 30.14], [1.19, 9.7, 7.65], [3.54, 7.28, 8.22], [1.18, 4.85, 10.85], [3.53, 7.27, 11.43], [1.18, 7.28, 13.95], [3.53, 9.7, 14.54], [1.18, 7.28, 17.16], [3.53, 4.85, 17.74], [1.18, 9.7, 20.26], [3.53, 7.28, 20.85], [1.18, 4.85, 23.47], [3.53, 7.28, 24.06], [1.17, 7.26, 26.61], [3.52, 9.7, 26.98], [1.16, 7.25, 29.86], [3.5, 4.82, 30.31], [5.9, 4.85, 7.65], [8.25, 2.43, 8.22], [5.89, 0.0, 10.85], [8.24, 2.42, 11.43], [5.89, 2.43, 13.95], [8.24, 4.85, 14.54], [5.89, 2.43, 17.16], [8.24, 0.0, 17.74], [5.89, 4.85, 20.26], [8.24, 2.43, 20.85], [5.89, 0.0, 23.47], [8.24, 2.43, 24.06], [5.9, 2.44, 26.58], [8.23, 4.85, 27.26], [5.87, 2.44, 29.78], [8.22, 9.69, 30.32], [5.9, 9.7, 7.65], [8.25, 7.28, 8.22], [5.89, 4.85, 10.85], [8.24, 7.27, 11.43], [5.89, 7.28, 13.95], [8.24, 9.7, 14.54], [5.89, 7.28, 17.16], [8.24, 4.85, 17.74], [5.89, 9.7, 20.26], [8.24, 7.28, 20.85], [5.89, 4.85, 23.47], [8.24, 7.28, 24.06], [5.9, 7.27, 26.61], [8.24, 9.7, 27.14], [5.89, 7.28, 29.84], [8.2, 4.83, 30.44], [8.02, 4.83, 52.83], [1.42, 3.87, 51.59], [0.48, 5.81, 50.28], [8.96, 2.89, 50.28], [8.01, 4.83, 48.96], [1.42, 3.86, 47.82], [8.02, 4.83, 45.64], [1.42, 3.86, 44.51], [0.48, 5.8, 43.17], [8.96, 2.89, 43.17], [8.02, 4.83, 41.83], [1.42, 3.86, 40.69], [8.02, 4.83, 38.52], [1.42, 3.87, 37.37], [0.48, 5.81, 36.06], [8.96, 2.9, 36.06], [8.02, 4.84, 34.75], [1.44, 3.88, 33.55], [0.48, 0.95, 52.83], [3.31, 9.69, 51.59], [2.36, 1.92, 50.28], [1.42, 8.72, 50.28], [0.48, 0.95, 48.96], [3.3, 9.68, 47.82], [0.48, 0.95, 45.64], [3.3, 9.69, 44.51], [2.36, 1.92, 43.17], [1.42, 8.71, 43.17], [0.48, 0.95, 41.83], [3.3, 9.68, 40.69], [0.48, 0.95, 38.52], [3.3, 9.69, 37.37], [2.36, 1.93, 36.06], [1.41, 8.72, 36.06], [0.47, 0.97, 34.75], [3.3, 9.69, 33.6], [4.25, 2.89, 52.83], [7.08, 1.93, 51.59], [6.13, 3.86, 50.28], [5.19, 0.95, 50.28], [4.24, 2.89, 48.96], [7.07, 1.92, 47.82], [4.25, 2.89, 45.64], [7.07, 1.92, 44.51], [6.13, 3.86, 43.17], [5.19, 0.95, 43.17], [4.25, 2.89, 41.83], [7.07, 1.92, 40.69], [4.25, 2.89, 38.52], [7.08, 1.93, 37.38], [6.13, 3.87, 36.06], [5.19, 0.96, 36.06], [4.26, 2.91, 34.77], [7.08, 1.92, 33.56], [6.13, 8.72, 52.83], [8.96, 7.75, 51.59], [8.01, 9.69, 50.28], [7.07, 6.77, 50.28], [6.13, 8.72, 48.96], [8.96, 7.74, 47.82], [6.13, 8.72, 45.64], [8.96, 7.74, 44.51], [8.01, 9.69, 43.17], [7.07, 6.77, 43.17], [6.13, 8.71, 41.83], [8.96, 7.74, 40.69], [6.13, 8.72, 38.52], [8.96, 7.75, 37.38], [8.01, 9.69, 36.06], [7.07, 6.78, 36.06], [6.14, 8.71, 34.76], [8.94, 7.75, 33.55], [2.36, 6.78, 52.83], [5.19, 5.81, 51.59], [4.24, 7.75, 50.28], [3.3, 4.83, 50.28], [2.36, 6.77, 48.96], [5.19, 5.8, 47.82], [2.36, 6.77, 45.64], [5.19, 5.8, 44.51], [4.24, 7.74, 43.17], [3.31, 4.83, 43.17], [2.36, 6.77, 41.83], [5.19, 5.8, 40.69], [2.36, 6.77, 38.52], [5.19, 5.81, 37.38], [4.25, 7.74, 36.05], [3.3, 4.84, 36.06], [2.35, 6.78, 34.75], [5.19, 5.79, 33.57]], "largest_force_eV_per_A": 0.061}, "run_times": ["structure search with the learned potential PET-MAD and D3 (154 atoms): 144 s on 16 vCPUs (AMD EPYC).", "r²SCAN+rVV10 potentials and edges of a bulk crystal in our DFT code, 2 runs (4 to 6 atoms): 4 s each on 16 vCPUs (AMD EPYC).", "HSE06 band edges of a bulk crystal in our DFT code, 2 runs (4 to 6 atoms): 7 to 8 s each on 16 vCPUs (AMD EPYC).", "r²SCAN+rVV10 relaxation of a slab in our DFT code, 3 runs (64 to 154 atoms): 47 to 117 s each on 16 vCPUs (AMD EPYC, Intel Xeon).", "r²SCAN+rVV10 single point of a slab in our DFT code, 3 runs (64 to 154 atoms): 31 to 148 s each on 16 vCPUs (AMD EPYC, Intel Xeon)."]}